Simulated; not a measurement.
{"series": "Adsorption of the methylchlorosilanes on bare rutile TiO₂(110)", "what_changes": "the number of Cl", "about": "These values are gathered from the members' own records, and the series may have further members that aren't given here. A pair of members is compared in the methods that have both. The methods disagree on it if two put it in opposite orders, each by more than any stated margin, and it's otherwise too close to tell if one is within that margin. Signs are counted likewise. A percentage is null where the mean size is within the margin. Agreement between methods doesn't show that they're right.", "quantities": [{"quantity": "adsorption energy, in eV", "methods_and_checks": ["Plane-wave PAW DFT, with one adsorbate in a periodic slab's cell. A learned potential proposed the poses, r²SCAN+rVV10 relaxed the best, and the other functionals took its lowest structure, which they relaxed again on metals and left as it was elsewhere, so another form may be lower in them. Each value is for the lowest structure found in which the adsorbate stays whole, counted from the clean slab and the free adsorbate, and is negative for binding. A member that reacted in every start, or in effect in its lowest structure, is missing. Reactions weren't searched for and no barrier was calculated, so a member with no remark on a lower product may be only metastable too. Members can also differ in their cell, as each one's coverage shows, and unlike surfaces in their slab's thickness and in how fully they're ended."], "members": [{"member": "SiMe4", "note": "0.9 per nm²; C partly bonded to the surface's Ti at 2.95 Å; its class is unchecked against measurements", "r²SCAN+rVV10": -0.81, "rev-vdW-DF2": -0.65, "RPBE-D3": -0.82, "HSE06-D3": -0.98, "ωB97M-V": -0.87}, {"member": "SiMe3Cl", "note": "0.9 per nm²; Cl bonded to the surface's Ti at 2.76 Å; the search also met a lower product of a reaction, at -1.74 eV in r²SCAN+rVV10; its class is unchecked against measurements", "r²SCAN+rVV10": -0.93, "rev-vdW-DF2": -0.78, "RPBE-D3": -0.83, "HSE06-D3": -1.1, "ωB97M-V": -1.0}, {"member": "SiCl4", "note": "0.9 per nm²; Cl bonded to the surface's Ti at 2.95 Å; the search also met a lower product of a reaction, at -2.05 eV in r²SCAN+rVV10; its class is unchecked against measurements", "r²SCAN+rVV10": -0.73, "rev-vdW-DF2": -0.58, "RPBE-D3": -0.57, "HSE06-D3": -0.93, "ωB97M-V": -0.79}], "agreement": {"margin": 0.05, "all methods": {"on_each_member's_sign": {"agree": 3, "disagree": 0}, "on_each_pair's_order": {"agree": 1, "disagree": 0, "too_close_to_tell": 2}}, "rev-vdW-DF2 against r²SCAN+rVV10": {"on_each_member's_sign": {"agree": 3, "disagree": 0}, "on_each_pair's_order": {"agree": 3, "disagree": 0}, "mean_difference": 0.153, "mean_absolute_difference_as_percent_of_the_mean_size": 18.6, "mean_absolute_difference_in_changes_between_members_as_percent_of_their_mean_size": 5.0}, "RPBE-D3 against r²SCAN+rVV10": {"on_each_member's_sign": {"agree": 3, "disagree": 0}, "on_each_pair's_order": {"agree": 2, "disagree": 0, "too_close_to_tell": 1}, "mean_difference": 0.0833, "mean_absolute_difference_as_percent_of_the_mean_size": 10.9, "mean_absolute_difference_in_changes_between_members_as_percent_of_their_mean_size": 85.0}, "HSE06-D3 against r²SCAN+rVV10": {"on_each_member's_sign": {"agree": 3, "disagree": 0}, "on_each_pair's_order": {"agree": 2, "disagree": 0, "too_close_to_tell": 1}, "mean_difference": -0.18, "mean_absolute_difference_as_percent_of_the_mean_size": 21.9, "mean_absolute_difference_in_changes_between_members_as_percent_of_their_mean_size": 15.0}, "ωB97M-V against r²SCAN+rVV10": {"on_each_member's_sign": {"agree": 3, "disagree": 0}, "on_each_pair's_order": {"agree": 3, "disagree": 0}, "mean_difference": -0.0633, "mean_absolute_difference_as_percent_of_the_mean_size": 7.7, "mean_absolute_difference_in_changes_between_members_as_percent_of_their_mean_size": 5.0}}}]}